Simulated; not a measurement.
{"material": "R-3m MgAl₂Se₄(0001) on P3₁21 GaAsO₄(0001)", "family": "junctions of semiconductors and insulators", "design": {"substrate": "GaAsO4", "film": "MgAl2Se4", "fit": 1}, "method": "One abrupt interface between two stoichiometric slabs in vacuum, at 0 K, with the film strained to the substrate. Indices are on the axes of each space group's standard setting. Each crystal was relaxed beforehand in r²SCAN+rVV10 in VASP. The learned potential PET-MAD ranked its faces and endings, and with D3 chose the arrangement, and but for magnetic metals and some other magnets set the film's thinning and inner displacements and each slab's far face, which DFT holds as they are. r²SCAN+rVV10 in our DFT code (PAW, 480 eV, dipole correction) relaxed up to 6 Å on each side of the interface, and the same atoms of each slab alone, for up to three pairs of endings. The values are those of the pair with the highest work of separation less the cost of its two cuts, which is the potential's less what the bare slabs gain in DFT. Band edges are those of the unstrained bulk crystals in HSE06, plus any spin–orbit shift from r²SCAN in VASP, lined up by the atoms' potentials in each slab's middle, and followed to the interface along any field there.", "check_against_measurements": {"summary": "The valence offsets were compared with published measurements on 103 pairs, whatever face was measured, and the conduction offsets on 40, many of them derived from measured gaps. They were 0.91 and 0.93 eV off (root mean square). Half of the valence offsets were within 0.38 eV, but 19 missed by over 1 eV, and the worst by 3.9 eV. Sorted afterwards, those with a face that is said to be made neutral by a partly filled plane, or with a warning of a field, did no better than predicting no change, and those with a gap of over 6 eV were about 1.2 eV off. The work and the dipole are unchecked. About a fifth of the library was added after this comparison: most of its magnets, ordered alloys and semimetals, every crystal of over 24 atoms, and those with Pr, Nd or a noble gas.", "properties": {"valence offset": {"bar": "missed, with a mean error in a change of 0.92 eV, against a bar of 0.35 and 1.76 for predicting no change", "least_change_taken_as_resolved": "0.95 eV"}, "conduction offset": {"bar": "missed, with a mean error in a change of 0.70 eV, against a bar of 0.35 and 1.42 for predicting no change", "least_change_taken_as_resolved": "0.95 eV"}}}, "known_limit": "Our DFT code often warns that a k-mesh, which is shifted off Γ, lacks the crystal's symmetry. For 107 bulk crystals with that warning, the HSE06 gaps were within 0.1 eV of VASP's. Its effect on the slabs is untested.", "warnings": ["Nothing tests how far the two crystals would react in time, or whether this interface could be grown. Other faces, endings or oxygen contents can give very different values."], "caution": "Some of these results are doubtful; see the notes after them.", "substrate": {"formula": "GaAsO4", "space_group": "P3_121", "lattice_lengths_A": [4.926, 4.926, 11.423], "face": "(0001)", "cells_in_the_ending": 4, "outer_planes_before_relaxing": "Ga₂, O₄ at 0.5 Å, O₄ at 1.5 Å, As₄ at 1.9 Å", "on_the_relaxed_bare_face": "each element's outermost atom lies at a depth of 0.0 Å for O, 0.3 Å for Ga and 1.3 Å for As", "hse06_gap_eV": 5.31, "r2scan_rvv10_gap_without_spin_orbit_coupling_eV": 4.0, "spin_orbit_coupling_included": true, "bare_ionisation_energy_eV": 9.31, "bare_electron_affinity_eV": 4.0}, "film": {"formula": "MgAl2Se4", "space_group": "R-3m", "lattice_lengths_A": [3.874, 3.874, 38.571], "face": "(0001)", "cells_in_the_ending": 1, "outer_planes_before_relaxing": "Se, Al at 1.1 Å", "on_the_relaxed_bare_face": "each element's outermost atom lies at a depth of 0.0 Å for Se, 1.1 Å for Al and 4.9 Å for Mg", "note": "The lattice lengths are the unstrained crystal's, and the bare levels the strained film's.", "hse06_gap_eV": 1.96, "r2scan_rvv10_gap_without_spin_orbit_coupling_eV": 1.75, "spin_orbit_coupling_included": true, "bare_ionisation_energy_eV": 5.23, "bare_electron_affinity_eV": 3.28}, "fit": "7 cells of MgAl₂Se₄(0001) on 4 of GaAsO₄(0001), with [5-4-10] along [11-20], in 84.1 Å² and 218 atoms; the film is strained by −3.9% and −3.9% in the plane and +2.5% along its normal", "values": {"valence_offset_eV": 3.22, "conduction_offset_eV": -0.13, "work_of_separation_J_per_m2": 0.33, "shortest_distance_across_A": 2.56, "interface_dipole_eV": -0.86, "alignment": "between types I and II, as the two conduction edges are nearly level"}, "standard_errors": {}, "definitions": {"valence_offset_eV": "The film's valence edge less the substrate's.", "conduction_offset_eV": "The film's conduction edge less the substrate's.", "work_of_separation_J_per_m2": "The energy to part the interface into two relaxed slabs, with the film still strained.", "shortest_distance_across_A": "The shortest distance between an atom of the substrate and one of the film.", "interface_dipole_eV": "How far joining raises the film's levels against the substrate's, from where a common vacuum level puts them."}, "search": ["the learned potential PET-MAD, with D3's dispersion, relaxed 32 placings, and has a work of separation of 0.36 J/m² for this one", "GaAsO₄(0001) is made neutral by a partly filled outer plane, and ends, before relaxing and in 4 cells of its face, in Ga₂, O₄ at 0.5 Å, O₄ at 1.5 Å, As₄ at 1.9 Å", "MgAl₂Se₄ ends, before relaxing and in one cell of its face, in Se, Al at 1.1 Å"], "other_endings": [], "bonding": "shortest distance across 2.56 Å (Se–Ga, the film's atom first); contacts within 1.17 times their covalent radii and 0.7 Å of both atoms' shortest: Se–Ga 1.2 per nm² at 2.56 Å", "structure": {"cell_A": [[9.852, 0.0, 0.0], [-4.926, 8.532, 0.0], [0.0, 0.0, 57.6]], "symbols": "Ga Ga O O O O O O O O As As As As O O O O O O O O Ga Ga Ga Ga O O O O O O O O As As As As O O O O O O O O Ga Ga Ga Ga O O O O O O O O As As As As O O O O O O O O Ga Ga Ga Ga O O O O O O O O As As As As O O O O O O O O Ga Ga Ga Ga O O O O O O O O As As As As O O O O O O O O Ga Ga Se Al Se Mg Se Al Se Se Al Se Mg Se Al Se Se Al Se Mg Se Al Se Se Al Se Mg Se Al Se Se Al Se Mg Se Al Se Se Al Se Mg Se Al Se Se Al Se Mg Se Al Se Se Al Se Mg Se Al Se Se Al Se Mg Se Al Se Se Al Se Mg Se Al Se Se Al Se Mg Se Al Se Se Al Se Mg Se Al Se Se Al Se Mg Se Al Se Se Al Se Mg Se Al Se", "substrate_atoms": 120, "positions_from_the_learned_potential_A": [[-2.51, 5.53, 7.56], [4.88, 1.26, 7.52], [6.33, 0.18, 7.05], [5.84, 4.57, 7.15], [3.4, 0.29, 7.15], [-1.09, 4.41, 7.08], [0.31, 6.69, 8.58], [3.99, 2.81, 7.73], [-3.39, 7.11, 7.7], [7.69, 2.4, 8.58], [1.41, 7.93, 8.62], [4.76, 4.16, 8.4], [-2.62, 8.44, 8.39], [-1.06, 3.64, 8.63], [5.53, 0.83, 9.31], [3.65, 5.36, 8.78], [1.2, 1.1, 8.79], [-1.85, 5.08, 9.34], [2.88, 7.89, 9.45], [5.51, 3.79, 9.85], [-1.88, 8.07, 9.85], [0.43, 3.59, 9.44], [3.78, 6.48, 10.28], [6.36, 2.22, 10.31], [-1.05, 6.51, 10.31], [1.31, 2.19, 10.3], [7.97, 2.64, 11.06], [5.47, 6.77, 10.94], [3.01, 2.49, 10.94], [0.56, 6.9, 11.06], [2.95, 5.91, 11.83], [5.45, 1.76, 11.91], [-1.93, 6.03, 11.91], [0.49, 1.63, 11.84], [-1.09, 1.89, 12.33], [-3.55, 6.16, 12.33], [3.83, 1.89, 12.33], [1.37, 6.16, 12.33], [8.14, 0.37, 12.74], [5.68, 4.64, 12.74], [3.22, 0.37, 12.74], [0.75, 4.64, 12.74], [1.13, 7.15, 13.68], [3.6, 2.88, 13.68], [-3.79, 7.15, 13.68], [-1.33, 2.88, 13.68], [7.12, 0.0, 14.23], [4.66, 4.27, 14.23], [-2.73, 8.53, 14.23], [-0.26, 4.27, 14.23], [6.06, 1.39, 14.78], [3.6, 5.65, 14.78], [1.13, 1.39, 14.78], [-1.33, 5.65, 14.78], [3.22, 8.16, 15.72], [5.68, 3.89, 15.72], [-1.71, 8.16, 15.72], [0.75, 3.89, 15.72], [3.83, 6.64, 16.13], [6.3, 2.37, 16.13], [-1.09, 6.64, 16.13], [1.37, 2.37, 16.13], [7.92, 2.6, 16.55], [5.46, 6.87, 16.55], [3.0, 2.6, 16.55], [0.53, 6.87, 16.55], [3.1, 5.94, 17.49], [5.56, 1.68, 17.49], [-1.83, 5.94, 17.49], [0.63, 1.68, 17.49], [-1.1, 1.9, 18.04], [6.29, 6.17, 18.04], [3.83, 1.9, 18.04], [1.36, 6.17, 18.04], [8.08, 0.29, 18.58], [5.62, 4.55, 18.58], [3.16, 0.29, 18.58], [0.7, 4.55, 18.58], [1.18, 7.24, 19.53], [3.64, 2.97, 19.53], [-3.75, 7.24, 19.53], [-1.29, 2.97, 19.53], [7.11, 0.0, 19.94], [4.65, 4.27, 19.94], [2.18, 0.0, 19.94], [-0.28, 4.27, 19.94], [6.11, 1.27, 20.41], [3.69, 5.5, 20.62], [1.22, 1.31, 20.34], [-1.22, 5.6, 20.32], [3.16, 8.13, 21.27], [5.72, 3.95, 21.23], [-1.75, 8.25, 21.23], [0.63, 3.86, 21.32], [3.57, 6.57, 22.25], [6.39, 2.39, 21.81], [-0.93, 6.74, 21.75], [1.33, 2.27, 21.9], [8.09, 2.5, 22.59], [5.34, 6.48, 22.96], [3.01, 2.41, 22.69], [0.78, 6.55, 22.32], [2.73, 5.63, 23.69], [5.57, 1.91, 23.39], [-1.86, 5.66, 23.0], [0.54, 1.21, 23.18], [8.79, 1.21, 23.7], [-3.28, 5.98, 23.94], [3.99, 1.4, 23.62], [1.06, 5.83, 23.84], [3.22, 8.24, 23.87], [6.66, 4.43, 24.65], [-0.98, 8.24, 23.38], [0.33, 4.31, 24.09], [0.45, 6.74, 25.17], [3.73, 1.22, 25.3], [-2.85, 7.1, 25.15], [-1.24, 2.25, 25.04], [-1.11, 7.81, 25.21], [-1.48, 3.86, 24.04], [4.42, 1.45, 50.55], [5.12, 3.49, 49.42], [5.11, 3.47, 47.15], [4.41, 1.43, 45.66], [3.0, 3.06, 44.18], [6.52, 1.84, 41.9], [4.41, 1.44, 40.78], [3.01, 3.06, 37.37], [4.41, 1.44, 36.25], [4.41, 1.44, 33.97], [6.52, 1.84, 32.48], [5.11, 3.46, 31.01], [5.09, 3.43, 28.72], [6.5, 1.84, 27.57], [-3.32, 7.55, 50.55], [2.31, 1.05, 49.42], [2.3, 1.03, 47.15], [-3.33, 7.53, 45.66], [0.19, 0.62, 44.18], [-1.22, 7.94, 41.9], [-3.33, 7.53, 40.78], [0.19, 0.62, 37.37], [-3.33, 7.53, 36.25], [-3.33, 7.53, 33.97], [-1.22, 7.94, 32.48], [2.3, 1.03, 31.0], [2.24, 1.1, 28.72], [-1.2, 7.9, 27.8], [0.9, 2.67, 50.55], [1.6, 4.7, 49.42], [1.59, 4.69, 47.15], [0.89, 2.65, 45.66], [-0.52, 4.28, 44.18], [3.0, 3.06, 41.9], [0.89, 2.65, 40.78], [-0.51, 4.28, 37.37], [0.9, 2.66, 36.25], [0.89, 2.65, 33.97], [3.0, 3.06, 32.48], [1.59, 4.69, 31.02], [1.61, 4.71, 28.73], [2.98, 3.08, 27.6], [3.72, 5.11, 50.55], [4.42, 7.14, 49.42], [4.41, 7.12, 47.15], [3.71, 5.09, 45.66], [2.3, 6.72, 44.18], [5.82, 5.5, 41.9], [3.71, 5.09, 40.78], [2.3, 6.72, 37.37], [3.71, 5.09, 36.25], [3.7, 5.09, 33.97], [5.82, 5.5, 32.48], [4.42, 7.13, 31.03], [4.44, 7.11, 28.74], [5.8, 5.46, 27.64], [7.94, 0.24, 50.55], [-1.21, 2.27, 49.42], [-1.22, 2.25, 47.15], [7.93, 0.22, 45.66], [6.52, 1.84, 44.18], [0.19, 0.62, 41.9], [7.93, 0.22, 40.78], [6.52, 1.84, 37.37], [7.93, 0.22, 36.25], [7.93, 0.22, 33.97], [0.19, 0.62, 32.48], [-1.22, 2.24, 30.97], [-1.23, 2.22, 28.67], [0.19, 0.59, 27.58], [7.23, 3.89, 50.55], [-1.91, 5.92, 49.42], [-1.92, 5.91, 47.15], [7.22, 3.87, 45.66], [5.82, 5.5, 44.18], [-0.51, 4.28, 41.9], [7.23, 3.87, 40.78], [5.82, 5.5, 37.37], [7.23, 3.87, 36.25], [7.22, 3.87, 33.97], [-0.52, 4.28, 32.48], [-1.92, 5.9, 31.03], [-1.96, 5.79, 28.76], [-0.5, 4.27, 27.61], [0.2, 6.33, 50.55], [0.9, 8.36, 49.42], [0.89, 8.34, 47.15], [0.19, 6.31, 45.66], [-1.22, 7.93, 44.18], [2.3, 6.72, 41.9], [0.19, 6.31, 40.78], [-1.22, 7.94, 37.37], [0.19, 6.31, 36.25], [0.19, 6.31, 33.97], [2.3, 6.72, 32.48], [0.9, 8.34, 31.02], [1.01, 8.35, 28.74], [2.35, 6.71, 27.62]], "relaxed_positions_A": [[-2.51, 5.53, 7.56], [4.88, 1.26, 7.52], [6.33, 0.18, 7.05], [5.84, 4.57, 7.15], [3.4, 0.29, 7.15], [-1.09, 4.41, 7.08], [0.31, 6.69, 8.58], [3.99, 2.81, 7.73], [-3.39, 7.11, 7.7], [7.69, 2.4, 8.58], [1.41, 7.93, 8.62], [4.76, 4.16, 8.4], [-2.62, 8.44, 8.39], [-1.06, 3.64, 8.63], [5.53, 0.83, 9.31], [3.65, 5.36, 8.78], [1.2, 1.1, 8.79], [-1.85, 5.08, 9.34], [2.88, 7.89, 9.45], [5.51, 3.79, 9.85], [-1.88, 8.07, 9.85], [0.43, 3.59, 9.44], [3.78, 6.48, 10.28], [6.36, 2.22, 10.31], [-1.05, 6.51, 10.31], [1.31, 2.19, 10.3], [7.97, 2.64, 11.06], [5.47, 6.77, 10.94], [3.01, 2.49, 10.94], [0.56, 6.9, 11.06], [2.95, 5.91, 11.83], [5.45, 1.76, 11.91], [-1.93, 6.03, 11.91], [0.49, 1.63, 11.84], [-1.09, 1.89, 12.33], [-3.55, 6.16, 12.33], [3.83, 1.89, 12.33], [1.37, 6.16, 12.33], [8.14, 0.37, 12.74], [5.68, 4.64, 12.74], [3.22, 0.37, 12.74], [0.75, 4.64, 12.74], [1.13, 7.15, 13.68], [3.6, 2.88, 13.68], [-3.79, 7.15, 13.68], [-1.33, 2.88, 13.68], [7.12, 0.0, 14.23], [4.66, 4.27, 14.23], [-2.73, 8.53, 14.23], [-0.26, 4.27, 14.23], [6.06, 1.39, 14.78], [3.6, 5.65, 14.78], [1.13, 1.39, 14.78], [-1.33, 5.65, 14.78], [3.22, 8.16, 15.72], [5.68, 3.89, 15.72], [-1.71, 8.16, 15.72], [0.75, 3.89, 15.72], [3.83, 6.64, 16.13], [6.3, 2.37, 16.13], [-1.09, 6.64, 16.13], [1.37, 2.37, 16.13], [7.92, 2.6, 16.55], [5.46, 6.87, 16.55], [3.0, 2.6, 16.55], [0.53, 6.87, 16.55], [3.1, 5.94, 17.49], [5.56, 1.68, 17.49], [-1.83, 5.94, 17.49], [0.63, 1.68, 17.49], [-1.1, 1.9, 18.04], [6.29, 6.17, 18.04], [3.83, 1.9, 18.04], [1.36, 6.17, 18.04], [8.08, 0.29, 18.58], [5.62, 4.55, 18.58], [3.16, 0.29, 18.58], [0.7, 4.55, 18.58], [1.18, 7.24, 19.53], [3.64, 2.97, 19.53], [-3.75, 7.24, 19.53], [-1.29, 2.97, 19.53], [7.11, 0.0, 19.94], [4.65, 4.27, 19.94], [2.18, 0.0, 19.94], [-0.28, 4.27, 19.94], [6.1, 1.26, 20.39], [3.7, 5.5, 20.62], [1.22, 1.31, 20.34], [-1.21, 5.6, 20.32], [3.18, 8.14, 21.25], [5.73, 3.94, 21.22], [-1.72, 8.26, 21.2], [0.65, 3.86, 21.31], [3.57, 6.59, 22.28], [6.39, 2.38, 21.8], [-0.94, 6.74, 21.78], [1.34, 2.27, 21.9], [8.09, 2.48, 22.56], [5.35, 6.45, 22.95], [3.03, 2.38, 22.67], [0.79, 6.54, 22.32], [2.72, 5.6, 23.68], [5.57, 1.82, 23.34], [-1.86, 5.63, 22.99], [0.54, 1.18, 23.14], [8.79, 1.18, 23.66], [-3.28, 5.95, 23.94], [3.98, 1.35, 23.6], [1.05, 5.81, 23.83], [3.24, 8.2, 23.81], [6.65, 4.38, 24.62], [-1.02, 8.18, 23.39], [0.33, 4.28, 24.06], [0.44, 6.71, 25.15], [3.72, 1.2, 25.28], [-2.85, 7.06, 25.15], [-1.24, 2.21, 25.0], [-1.12, 7.79, 25.25], [-1.48, 3.83, 24.03], [4.42, 1.43, 50.58], [5.13, 3.46, 49.45], [5.12, 3.45, 47.17], [4.41, 1.41, 45.69], [3.0, 3.04, 44.21], [6.53, 1.82, 41.93], [4.42, 1.41, 40.81], [3.01, 3.04, 37.4], [4.42, 1.42, 36.28], [4.41, 1.41, 34.0], [6.52, 1.82, 32.51], [5.11, 3.44, 31.03], [5.09, 3.41, 28.75], [6.5, 1.82, 27.58], [-3.32, 7.53, 50.58], [2.31, 1.03, 49.45], [2.3, 1.01, 47.17], [-3.33, 7.51, 45.69], [0.19, 0.6, 44.21], [-1.21, 7.91, 41.93], [-3.32, 7.51, 40.81], [0.19, 0.6, 37.4], [-3.32, 7.51, 36.28], [-3.33, 7.51, 34.0], [-1.22, 7.91, 32.51], [2.31, 1.01, 31.01], [2.23, 1.09, 28.74], [-1.2, 7.88, 27.81], [0.9, 2.65, 50.58], [1.61, 4.68, 49.45], [1.6, 4.67, 47.17], [0.89, 2.63, 45.69], [-0.51, 4.26, 44.21], [3.01, 3.04, 41.93], [0.9, 2.63, 40.81], [-0.51, 4.26, 37.4], [0.9, 2.63, 36.28], [0.89, 2.63, 34.0], [3.0, 3.04, 32.51], [1.59, 4.67, 31.03], [1.61, 4.69, 28.75], [2.98, 3.07, 27.61], [3.72, 5.09, 50.58], [4.42, 7.12, 49.45], [4.41, 7.1, 47.17], [3.71, 5.07, 45.69], [2.3, 6.69, 44.21], [5.82, 5.48, 41.93], [3.71, 5.07, 40.81], [2.31, 6.7, 37.4], [3.71, 5.07, 36.28], [3.71, 5.07, 34.0], [5.82, 5.48, 32.51], [4.42, 7.11, 31.05], [4.44, 7.1, 28.77], [5.8, 5.45, 27.65], [7.94, 0.21, 50.58], [-1.21, 2.25, 49.45], [-1.22, 2.23, 47.17], [7.93, 0.19, 45.69], [6.52, 1.82, 44.21], [0.19, 0.6, 41.93], [7.93, 0.2, 40.81], [6.53, 1.82, 37.4], [7.94, 0.2, 36.28], [7.93, 0.2, 34.0], [0.19, 0.6, 32.51], [-1.22, 2.23, 30.98], [-1.22, 2.21, 28.69], [0.19, 0.57, 27.58], [7.24, 3.87, 50.58], [-1.91, 5.9, 49.45], [-1.92, 5.88, 47.17], [7.23, 3.85, 45.69], [5.82, 5.48, 44.21], [-0.51, 4.26, 41.93], [7.23, 3.85, 40.81], [5.82, 5.48, 37.4], [7.23, 3.85, 36.28], [7.23, 3.85, 34.0], [-0.51, 4.26, 32.51], [-1.92, 5.88, 31.05], [-1.96, 5.76, 28.78], [-0.5, 4.26, 27.6], [0.2, 6.31, 50.58], [0.9, 8.34, 49.45], [0.89, 8.32, 47.17], [0.19, 6.29, 45.69], [-1.22, 7.91, 44.21], [2.3, 6.7, 41.93], [0.19, 6.29, 40.81], [-1.21, 7.91, 37.4], [0.19, 6.29, 36.28], [0.19, 6.29, 34.0], [2.3, 6.7, 32.51], [0.89, 8.32, 31.03], [1.02, 8.34, 28.77], [2.35, 6.7, 27.63]], "largest_force_eV_per_A": 0.06}, "notes_on_the_results": {"warnings": ["GaAsO₄'s bare levels, and so the dipole, are those of its partly filled plane, and may be far from a real surface's. So may the line-up, where the crystals hardly bond.", "The joined cell has rearranged, moving an atom of Ga in GaAsO₄ by 2.1 Å, and another search could end elsewhere.", "Alone, the slab of GaAsO₄ has rearranged, moving an atom of Ga by 2.0 Å, much as in the joined cell. Its bare levels are that slab's, and the work is measured against it."]}, "run_times": ["structure search with the learned potential PET-MAD and D3 (218 atoms): 632 s on 16 vCPUs (AMD EPYC).", "r²SCAN+rVV10 potentials and edges of a bulk crystal in our DFT code, 2 runs (7 to 18 atoms): 10 to 16 s each on 16 vCPUs (AMD EPYC).", "HSE06 band edges of a bulk crystal in our DFT code, 2 runs (7 to 18 atoms): 10 to 16 s each on 16 vCPUs (AMD EPYC).", "r²SCAN+rVV10 relaxation of a slab in our DFT code, 3 runs (98 to 218 atoms): 131 to 688 s each on 16 vCPUs (Intel Xeon).", "r²SCAN+rVV10 single point of a slab in our DFT code (218 atoms): 466 s on 60 vCPUs (Intel Xeon).", "r²SCAN+rVV10 single point of a slab in our DFT code, 2 runs (98 to 120 atoms): 218 to 229 s each on 16 vCPUs (Intel Xeon)."]}